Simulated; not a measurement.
{"formula": "Nb5AlSb2", "space_group": "I4/mcm", "property": "plasma frequency and Fermi velocity", "method": {"name": "r²SCAN", "program": "The DFT code and BoltzTraP2 26.3.1", "known_error": "In our tests on 28 metals, its plasma frequencies missed the measured ones by 13% in the median and were mostly too high, most of all in the magnets Fe and FeSn, at 1.7 and 2.6 times the measured."}, "notes": ["BoltzTraP2 interpolated the bands from 468 irreducible k-points. The sums over the Fermi surface are at 300 K, without spin–orbit coupling. The plasma frequency is Drude's, unscreened. All electrons are taken to have one mean free path λ, which isn't calculated. Correlations that make electrons heavier are left out."], "structure": {"cell": {"a": 10.597, "c": 5.237}, "sites": [["Nb", "4b", 0, 0.5, 0.25], ["Nb", "16k", 0.0726, 0.2203, 0], ["Al", "4a", 0, 0, 0.25], ["Sb", "8h", 0.1683, 0.6683, 0]], "relaxed_in": "r²SCAN", "starting_structure": "a guess, made by putting other elements into another crystal's structure, and relaxing or resizing it with learned potentials"}, "values": {"plasma_frequency_eV": 3.01, "rms_fermi_velocity_1e5_m_per_s": 3.8, "resistivity_times_mean_free_path_1e-16_ohm_m2": 22.3, "lowest_plasma_frequency_eV": 2.78, "highest_plasma_frequency_eV": 3.41, "resistivity_times_mean_free_path_along_best_axis_1e-16_ohm_m2": 18.2, "resistivity_times_mean_free_path_along_worst_axis_1e-16_ohm_m2": 25.2}, "ground_state": {"method": "r²SCAN", "program": "dft", "energy_above_hull_meV_per_atom": 15, "magnetic_order": "none"}, "notes_on_the_results": {"notes": ["The plasma frequency is 2.78 eV in the ab plane and 3.41 along c, with a root mean square of 3.01. On their own k-mesh, these sums have 0.44 states per eV and atom at the Fermi level.", "The resistivity times λ is 25.2 × 10⁻¹⁶ Ω m² in the ab plane and 18.2 along c, with a harmonic mean of 22.3."]}, "run_times": {"this_property": ["r²SCAN single point with band energies, 7 runs (16 atoms, 160 k-points): from 11 s (bands at 42 k-points) to 41 s (bands at 320 k-points) on 16 vCPUs (AMD EPYC), summing to 3.2 min.", "BoltzTraP2, band interpolation and Boltzmann transport, 4 runs (16 atoms): from 4 s (9 bands, 42 irreducible k-points) to 4 s (11 bands, 468 irreducible k-points) on 4 vCPUs (AMD EPYC), summing to 16 s.", "Together these used 52 vCPU-minutes."]}}